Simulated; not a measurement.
{"series": "Adsorption of the methylchlorosilanes on bare α-Al₂O₃(0001)", "what_changes": "the number of Cl", "about": "These values are gathered from the members' own records, and the series may have further members that aren't given here. A pair of members is compared in the methods that have both. The methods disagree on it if two put it in opposite orders, each by more than any stated margin, and it's otherwise too close to tell if one is within that margin. Signs are counted likewise. A percentage is null where the mean size is within the margin. Agreement between methods doesn't show that they're right.", "quantities": [{"quantity": "adsorption energy, in eV", "methods_and_checks": ["Plane-wave PAW DFT, with one adsorbate in a periodic slab's cell. A learned potential proposed the poses, r²SCAN+rVV10 relaxed the best, and the other functionals took its lowest structure, which they relaxed again on metals and left as it was elsewhere, so another form may be lower in them. Each value is for the lowest structure found in which the adsorbate stays whole, counted from the clean slab and the free adsorbate, and is negative for binding. A member that reacted in every start, or in effect in its lowest structure, is missing. Reactions weren't searched for and no barrier was calculated, so a member with no remark on a lower product may be only metastable too. Members can also differ in their cell, as each one's coverage shows, and unlike surfaces in their slab's thickness and in how fully they're ended."], "members": [{"member": "SiMe4", "note": "0.7 per nm²; C partly bonded to the surface's Al at 2.38 Å; its class is unchecked against measurements", "r²SCAN+rVV10": -0.8, "rev-vdW-DF2": -0.66, "RPBE-D3": -0.72, "HSE06-D3": -0.93, "ωB97M-V": -0.8}, {"member": "SiMe3Cl", "note": "0.7 per nm²; Cl bonded to the surface's Al at 2.36 Å; the search also met a lower product of a reaction, at -2.12 eV in r²SCAN+rVV10; its class is unchecked against measurements", "r²SCAN+rVV10": -1.13, "rev-vdW-DF2": -1.01, "RPBE-D3": -1.07, "HSE06-D3": -1.31, "ωB97M-V": -1.15}, {"member": "SiMe2Cl2", "note": "0.7 per nm²; Cl bonded to the surface's Al at 2.38 Å; the search also met a lower product of a reaction, at -2.11 eV in r²SCAN+rVV10; its class is unchecked against measurements", "r²SCAN+rVV10": -1.08, "rev-vdW-DF2": -0.97, "RPBE-D3": -1.04, "HSE06-D3": -1.27, "ωB97M-V": -1.1}, {"member": "SiMeCl3", "note": "0.7 per nm²; Cl bonded to the surface's Al at 2.42 Å; the search also met a lower product of a reaction, at -2.46 eV in r²SCAN+rVV10; its class is unchecked against measurements", "r²SCAN+rVV10": -0.92, "rev-vdW-DF2": -0.81, "RPBE-D3": -0.86, "HSE06-D3": -1.11, "ωB97M-V": -0.94}, {"member": "SiCl4", "note": "0.7 per nm²; Cl bonded to the surface's Al at 2.48 Å; the search also met a lower product of a reaction, at -2.23 eV in r²SCAN+rVV10; its class is unchecked against measurements", "r²SCAN+rVV10": -0.71, "rev-vdW-DF2": -0.61, "RPBE-D3": -0.64, "HSE06-D3": -0.9, "ωB97M-V": -0.74}], "agreement": {"margin": 0.05, "all methods": {"on_each_member's_sign": {"agree": 5, "disagree": 0}, "on_each_pair's_order": {"agree": 8, "disagree": 0, "too_close_to_tell": 2}}, "rev-vdW-DF2 against r²SCAN+rVV10": {"on_each_member's_sign": {"agree": 5, "disagree": 0}, "on_each_pair's_order": {"agree": 8, "disagree": 0, "too_close_to_tell": 2}, "mean_difference": 0.116, "mean_absolute_difference_as_percent_of_the_mean_size": 12.5, "mean_absolute_difference_in_changes_between_members_as_percent_of_their_mean_size": 8.0}, "RPBE-D3 against r²SCAN+rVV10": {"on_each_member's_sign": {"agree": 5, "disagree": 0}, "on_each_pair's_order": {"agree": 9, "disagree": 0, "too_close_to_tell": 1}, "mean_difference": 0.062, "mean_absolute_difference_as_percent_of_the_mean_size": 6.7, "mean_absolute_difference_in_changes_between_members_as_percent_of_their_mean_size": 8.0}, "HSE06-D3 against r²SCAN+rVV10": {"on_each_member's_sign": {"agree": 5, "disagree": 0}, "on_each_pair's_order": {"agree": 8, "disagree": 0, "too_close_to_tell": 2}, "mean_difference": -0.176, "mean_absolute_difference_as_percent_of_the_mean_size": 19.0, "mean_absolute_difference_in_changes_between_members_as_percent_of_their_mean_size": 11.6}, "ωB97M-V against r²SCAN+rVV10": {"on_each_member's_sign": {"agree": 5, "disagree": 0}, "on_each_pair's_order": {"agree": 9, "disagree": 0, "too_close_to_tell": 1}, "mean_difference": -0.018, "mean_absolute_difference_as_percent_of_the_mean_size": 1.9, "mean_absolute_difference_in_changes_between_members_as_percent_of_their_mean_size": 5.4}}}]}